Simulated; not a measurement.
{"subject": "Segregation of Cl to the Σ3 (111)[1-10] symmetric tilt boundary of Ir (fcc)", "series": ["Guests at the Σ3 (111)[1-10] symmetric tilt boundary of Ir (fcc), in which the guest changes", "Cl at the grain boundaries of Ir (fcc), in which the boundary changes", "Cl at the Σ3 (111)[1-10] symmetric tilt boundary of fcc metals, in which the host changes"], "method": "Plane-wave PAW r²SCAN, at a cutoff of 570 eV, with no spin–orbit coupling, zero-point energy or entropy. The periodic cell has 144 sites and one guest for every 0.77 nm² of the boundary, 9.4 Å from its images. Its size is fixed, and its second boundary, whose atoms are held, is 13.3 Å away. The learned potential PET-MAD proposed forms at the boundary from 33 starts. r²SCAN relaxed 5 of those forms, mostly the likeliest to be lowest. The perfect crystal, in a cell of 108 sites, was searched likewise. The starts had the guest both on sites and in holes, and an atom that it replaces goes to the perfect crystal. A guest beside a vacancy wasn't tried, and a large one may lie lower there. Relaxations ran to 0.015 eV/Å, looser than the program's default, on 6 k-points with a Gaussian smearing of 0.25 eV. Each energy is a single point on 30 k-points, at a smearing of 0.15 eV, with a search for lower electronic states, extrapolated to no smearing. In those the program solves a few k-points and interpolates to the rest, which isn't its default, and the search's trials take a coarser mesh. The other cells' meshes are about as dense. The other methods are such single points on r²SCAN's lowest structures, scaled to their own volume of Ir: PBEsol (390 eV, lengths × 0.9959) and RPBE (390 eV, lengths × 1.011). Neighbours are an element's atoms up to 1.25 times as far as its nearest. A segregation energy is a form's energy less that of the guest's lowest form in the perfect crystal, so a negative one means that the boundary binds it. Whether the guest would dissolve or precipitate isn't tested.", "known_errors": "In our tests on 14 cases in metals, twice the area moved the lowest segregation energy by 0.04 eV on average (6% of the mean size, and at most 0.20 eV), and the change in the work of separation by 0.05 eV on average (5% of the mean size, and at most 0.39 eV). Harder searches on other potentials found a form over 0.05 eV lower, in the bulk or at the boundary, in none of 40 random cases, and on the faces in 1 of 40.", "lab_check": "This sort missed its lab check, of segregation energies in metals. Differences between guests' enthalpies in one metal were off by 0.43 eV, or 139% of their measured size. The median of three of our higher-energy boundaries stood for a polycrystal. Ours is the lowest site's energy at 0 K, while a measurement is made hot, and averages over many sites.", "clean_boundary": {"method": "r²SCAN", "crystal": "fcc", "sigma": 3, "disorientation_deg": 60.0, "excess_volume_A": 0.0, "work_of_separation_J_m2": 4.87, "roomiest_hole_radius_A": 1.93, "roomiest_hole_radius_in_the_bulk_A": 1.92, "repeat_in_coincidence_cells": 1, "found_by": "A search of 3,887 trials on interatomic potentials, ranked by the learned PET-MAD, varied the grains' slide, the boundary's number of atoms and its repeat, at the crystal's composition. r²SCAN relaxed the lowest candidates, and this is the lowest of those that ended soundly, or the simplest that ties with it."}, "in_the_perfect_crystal": [{"form": "in place of Ir", "r²SCAN": {"site_without_the_guest": {"neighbours": "12 Ir at a mean 2.72 Å", "Voronoi_volume_A3": 14.2}, "guest_off_that_site_A": 0.6, "guest_to_neighbours_A": {"Ir": [2.34, 2.34, 2.34, 2.84, 2.84, 2.84, 2.84, 2.84, 2.84]}, "guest_Voronoi_volume_A3": 14.7, "largest_move_of_the_host_A": 0.09, "guest_Bader_charge_e": -0.31}}], "at_the_boundary": [{"form": "in place of Ir, on the plane", "such_places_per_nm2": 15.62, "r²SCAN": {"site_without_the_guest": {"neighbours": "12 Ir at a mean 2.73 Å", "Voronoi_volume_A3": 14.3}, "guest_off_that_site_A": 0.59, "guest_to_neighbours_A": {"Ir": [2.33, 2.33, 2.42, 2.58, 2.83, 2.83]}, "guest_Voronoi_volume_A3": 14.7, "largest_move_of_the_host_A": 0.1, "guest_Bader_charge_e": -0.33, "segregation_energy_eV": -0.19}}, {"form": "in place of Ir, 2.0 Å from the plane", "such_places_per_nm2": 31.24, "r²SCAN": {"site_without_the_guest": {"neighbours": "12 Ir at a mean 2.72 Å", "Voronoi_volume_A3": 14.2}, "guest_off_that_site_A": 0.61, "guest_to_neighbours_A": {"Ir": [2.32, 2.32, 2.36, 2.82, 2.82, 2.83, 2.83, 2.87, 2.87]}, "guest_Voronoi_volume_A3": 14.7, "largest_move_of_the_host_A": 0.11, "guest_Bader_charge_e": -0.31, "segregation_energy_eV": -0.11}}], "lowest_form": {"segregation_energy_eV": {"r²SCAN": -0.19, "PBEsol": -0.17, "RPBE": -0.16}, "agreement": "The methods agree on the sign. In r²SCAN, PBEsol and RPBE the boundary binds the guest. They span 0.03 eV, or 16% of the largest."}, "cohesion": {"method": "The cell is parted at the weakest cut that was found for the clean boundary (others may be as weak) by 13 Å of vacuum, with a dipole correction, and relaxed. The change in the work of separation is the guest's energy on the faces less that in its lowest form at the boundary (Rice and Wang's measure), so a positive one strengthens it and a negative one embrittles it. This is ideal brittle parting, with no plasticity, and it matters only as far as the guest gathers there. r²SCAN relaxed 3 of the potential's forms on the faces.", "lab_check": "This sort passed its lab check, of the sign of a guest's effect on cohesion in metals. Most of those measurements are loose, and the size of the change is unchecked.", "with_the_guest_in_its_lowest_form_on_or_just_under_either_face": {"form": "added, 1.9 Å beyond the outermost plane of a face", "r²SCAN": {"guest_to_neighbours_A": {"Ir": [2.49, 2.49, 2.49]}, "largest_move_of_the_host_A": 0.06, "guest_Bader_charge_e": -0.37, "change_in_work_function_eV": -0.24, "segregation_energy_eV": -6.27}, "change_in_work_of_separation_eV_per_guest": {"r²SCAN": -6.08, "PBEsol": -5.83, "RPBE": -5.75}, "at_this_coverage": {"r²SCAN": {"J_m2": -1.27, "percent_of_the_clean_work": -26.0}}, "agreement": "The methods agree on the sign. In r²SCAN, PBEsol and RPBE it lowers the work of separation of the boundary. They span 0.33 eV, or 5% of the largest."}, "with_the_guest_left_where_that_cut_finds_it": {"form": "1.9 Å beyond the outermost plane of a face, with one Ir site left empty 2.6 Å away", "r²SCAN": {"site_without_the_guest": {"neighbours": "9 Ir at a mean 2.70 Å"}, "guest_off_that_site_A": 2.6, "guest_to_neighbours_A": {"Ir": [2.38, 2.38]}, "largest_move_of_the_host_A": 0.07, "guest_Bader_charge_e": -0.37, "change_in_work_function_eV": -0.11, "segregation_energy_eV": -4.88}, "change_in_work_of_separation_eV_per_guest": {"r²SCAN": -4.69, "PBEsol": -4.28, "RPBE": -4.56}, "at_this_coverage": {"r²SCAN": {"J_m2": -0.98, "percent_of_the_clean_work": -20.1}}, "agreement": "The methods agree on the sign. In r²SCAN, PBEsol and RPBE it lowers the work of this parting, which isn't the easiest. They span 0.41 eV, or 9% of the largest."}}, "structure": {"about": "The lowest form at the boundary, relaxed in r²SCAN, in Å, from the guest outwards. The boundary is normal to z.", "cell": [[8.156, -4.709, 0.0], [8.156, 4.709, 0.0], [0.0, 0.0, 26.646]], "atoms": "Cl 0.00 0.00 0.00; Ir 0.89 2.15 0.10; Ir 2.31 -0.31 0.11; Ir 0.84 0.49 -2.22; Ir 0.86 0.50 2.39; Ir -1.90 2.10 0.09; Ir 0.87 -2.69 0.09; Ir -1.90 0.50 -2.16; Ir -0.52 -1.89 -2.16; Ir -1.88 0.50 2.33; Ir -0.51 -1.88 2.33; Ir -3.23 -0.30 0.09; Ir -1.87 -2.65 0.09; Ir 2.20 -1.86 -2.14; Ir -0.52 2.84 -2.14; Ir -0.51 2.84 2.32; Ir 2.20 -1.86 2.32; Ir 3.60 2.08 0.09; Ir 3.59 0.50 -2.15; Ir 2.23 2.86 -2.15; Ir -3.20 -1.85 -2.13; Ir 3.59 0.50 2.33; Ir 2.23 2.86 2.33; Ir -3.19 -1.84 2.31; Ir 0.86 -1.08 -4.37; Ir -0.51 1.28 -4.37; Ir 0.86 -1.08 4.54; Ir -0.50 1.28 4.54; Ir -1.86 -1.08 -4.35; Ir -3.22 2.85 2.33; Ir 4.94 -0.28 0.09; Ir -4.55 2.08 0.09; Ir -1.86 -1.07 4.53; Ir 2.22 1.28 -4.36; Ir -4.58 0.50 -2.14; Ir -4.57 0.50 2.32; Ir 2.23 1.29 4.54; Ir -3.23 1.28 -4.37; Ir -0.50 -3.44 -4.37; Ir 4.93 -1.86 -2.15; Ir -0.50 -3.44 4.54; Ir -3.23 1.29 4.55; Ir 3.57 -1.07 -4.35; Ir 0.86 3.63 -4.36; Ir 3.57 -1.07 4.53; Ir 0.86 3.63 4.53; Ir -5.93 -0.29 0.09; Ir 2.21 -3.43 -4.36; Ir 2.21 -3.43 4.54; Ir -4.58 -1.07 -4.36; Ir -4.58 -1.07 4.53; Ir -0.50 -0.29 -6.58; Ir 6.29 0.50 -2.14; Ir 4.94 1.28 -4.36; Ir 6.30 0.50 2.32; Ir -0.50 -0.29 6.76; Ir 4.94 1.28 4.53; Ir 0.86 2.07 -6.58; Ir 2.22 -0.29 -6.58; Ir 2.22 -0.29 6.76; Ir 0.86 2.07 6.76; Ir 0.86 -2.64 -6.58; Ir -1.86 2.07 -6.58; Ir 0.86 -2.64 6.76; Ir -1.86 2.07 6.76; Ir -3.22 -0.29 -6.58; Ir -1.86 -2.64 -6.58; Ir -3.22 -0.29 6.76; Ir -1.86 -2.64 6.76; Ir -7.30 0.49 -2.15; Ir -7.30 0.49 2.33; Ir 7.68 -0.27 0.09; Ir 6.29 -1.08 -4.36; Ir 3.58 2.07 -6.58; Ir 6.29 -1.07 4.54; Ir 3.58 2.07 6.75; Ir 4.94 -0.29 -6.58; Ir -4.57 2.06 -6.57; Ir 4.94 -0.29 6.76; Ir -4.57 2.06 6.75; Ir 0.86 0.50 -8.80; Ir -5.94 -0.29 -6.58; Ir -5.94 -0.29 6.76; Ir -1.86 0.50 -8.80; Ir -0.50 -1.86 -8.80; Ir 0.86 0.50 8.98; Ir -0.50 -1.86 8.98; Ir -1.86 0.50 8.98; Ir 2.22 -1.86 -8.80; Ir -0.50 2.85 -8.80; Ir 2.22 -1.86 8.98; Ir -0.50 2.85 8.98; Ir 3.58 0.50 -8.80; Ir 2.22 2.85 -8.80; Ir -3.22 -1.86 -8.80; Ir 3.58 0.50 8.98; Ir 2.22 2.85 8.98; Ir -3.22 -1.86 8.98; Ir -4.58 0.50 -8.80; Ir -4.58 0.50 8.98; Ir 7.66 -0.28 -6.57; Ir 7.66 -0.28 6.75; Ir 4.93 -1.86 -8.80; Ir 4.94 -1.86 8.98; Ir 6.30 0.50 -8.80; Ir 6.30 0.50 8.98; Ir 0.86 -1.07 -11.01; Ir -0.50 1.28 -11.01; Ir -1.86 -1.07 -11.01; Ir 0.86 -1.07 11.19; Ir -0.50 1.28 11.19; Ir 2.22 1.28 -11.01; Ir -1.86 -1.07 11.19; Ir -7.30 0.49 -8.80; Ir 2.22 1.28 11.19; Ir -0.50 -3.43 -11.01; Ir -3.22 1.28 -11.01; Ir -7.30 0.50 8.98; Ir 3.58 -1.07 -11.01; Ir 0.86 3.63 -11.01; Ir -3.22 1.28 11.18; Ir -0.50 -3.43 11.19; Ir 2.22 -3.43 -11.01; Ir 3.58 -1.07 11.18; Ir 0.86 3.64 11.18; Ir 2.22 -3.43 11.18; Ir -4.58 -1.07 -11.01; Ir 4.94 1.28 -11.01; Ir -4.58 -1.07 11.18; Ir 4.94 1.28 11.18; Ir 6.30 -1.07 -11.01; Ir 6.30 -1.07 11.18; Ir -0.50 -0.29 -13.23; Ir 2.22 -0.29 -13.23; Ir 0.86 2.07 -13.23; Ir 0.86 -2.64 -13.23; Ir -1.86 2.07 -13.23; Ir -1.86 -2.64 -13.23; Ir -3.22 -0.29 -13.23; Ir 3.58 2.07 -13.23; Ir 3.58 -2.64 -13.23; Ir 4.94 -0.29 -13.23; Ir -5.94 -0.29 -13.23; Ir 7.65 -0.29 -13.23"}, "run_times": ["relaxations with the learned potential PET-MAD, which propose the guest's sites, 3 runs (108 to 144 atoms): 124 to 182 s each on 16 vCPUs (AMD EPYC, Intel Xeon).", "r²SCAN relaxation, 3 runs (108 to 109 atoms): 135 to 346 s each on 8 vCPUs (AMD EPYC).", "r²SCAN single point, with a search for lower electronic states, in the DFT code, 2 runs (108 to 144 atoms): 302 to 1,746 s each on 16 vCPUs (AMD EPYC).", "r²SCAN single point, with a search for lower electronic states, in the DFT code (108 atoms): 48 s on one H100.", "PBEsol stresses of the perfect crystal, for its lattice, in the DFT code (1 atoms): 5 s on 16 vCPUs (AMD EPYC).", "PBEsol single point, with a search for lower electronic states, in the DFT code, 7 runs (108 to 145 atoms): 19 to 41 s each on one H200.", "RPBE stresses of the perfect crystal, for its lattice, in the DFT code (1 atoms): 5 s on 16 vCPUs (AMD EPYC).", "RPBE single point, with a search for lower electronic states, in the DFT code (108 atoms): 19 s on one H100.", "RPBE single point, with a search for lower electronic states, in the DFT code, 6 runs (108 to 145 atoms): 21 to 50 s each on one H200.", "r²SCAN relaxation, 10 runs (144 to 145 atoms): 202 to 1,530 s each on 16 vCPUs (AMD EPYC, Intel Xeon).", "r²SCAN relaxation, 2 runs (144 atoms): 14 to 18 s each on one H200.", "r²SCAN single point, with a search for lower electronic states, in the DFT code, 5 runs (144 to 145 atoms): 59 to 132 s each on one H200."]}